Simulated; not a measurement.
{"formula": "Na5EuTaP4", "space_group": "Cc", "property": "effective masses", "method": {"name": "r²SCAN without spin–orbit coupling or phonons, as the bare bands' conductivity masses, averaged over each edge's carriers at 300 K", "program": "The DFT code and BoltzTraP2 26.3.1", "known_error": "We have no test on magnets or on bands as narrow as its holes', whose masses depend strongly on the functional, and whose real carriers often hop as small polarons."}, "notes": ["A carrier's mass is the harmonic mean over directions.", "The distance to the next band is the least at one k-point, among the states within 0.1 eV of the edge.", "A density-of-states mass is that of one band with both spins which would hold as many carriers.", "Spin–orbit coupling splits a degenerate valence top, and can make the holes' density-of-states mass lighter.", "The moments are held in their order, which a real crystal may have lost at 300 K. Another order, even of nearly the same energy, can halve or double a heavy mass.", "Values are capped at 50 mₑ. A heavier mass is only rough, and the interpolation's noise can make it far too light.", "r²SCAN puts europium's filled 4f states too high, so the holes here may be theirs where a real crystal's aren't.", "Coordinates of k are in the reciprocal axes of the conventional cell.", "The remaining notes are on the crystal's structure and ground state.", "r²SCAN can make the volume of a compound of divalent Eu 5% too small.", "r²SCAN puts europium's filled 4f states too high, so the real gap may be much wider than r²SCAN's.", "The ground state's two gaps alone don't show whether spin–orbit coupling has inverted the bands.", "With spin–orbit coupling a gap in r²SCAN is usually too narrow, unless the bands are inverted, so it needn't be nearer the real one than the gap without.", "r²SCAN can choose the wrong magnetic order, or give one to a crystal that really has none."], "caution": "Some of these results are doubtful; see the notes after them.", "values": {"electron_mass_mₑ": 0.84, "electron_masses_by_direction_mₑ": {"at 9° from [101]": 0.46, "along b": 1.3, "at 5° from [10−1]": 1.6}, "electron_density_of_states_mass_mₑ": 0.57, "effective_density_of_conduction_states_at_300_K_per_cm3": 1.1e+19, "conduction_bottom_at": "Γ", "distance_to_the_next_conduction_band_of_its_spin_eV": 0.62, "distance_to_the_conduction_bottom_of_the_other_spin_eV": 0.26, "hole_mass_mₑ": "over 50", "hole_masses_by_direction_mₑ": {"at 3° from the normal to the ab plane": 28, "at 3° from a": "over 50", "along b": "over 50"}, "hole_density_of_states_mass_mₑ": 18, "effective_density_of_valence_states_at_300_K_per_cm3": 1.9e+21, "valence_top_at": "zone-boundary point k = (0, 0, 0.5)", "distance_to_the_next_valence_band_of_its_spin_eV": 0.0, "distance_to_the_valence_top_of_the_other_spin_eV": 1.19}, "structure": {"cell": {"a": 9.246, "b": 16.066, "c": 7.271, "beta": 90.98}, "sites": [["Na", "4a", 0, 0.0338, 0], ["Na", "4a", 0.0109, 0.3609, 0.3352], ["Na", "4a", 0.2276, 0.4308, 0.8087], ["Na", "4a", 0.2881, 0.0704, 0.3474], ["Na", "4a", 0.3023, 0.2669, 0.4995], ["Eu", "4a", 0.2086, 0.2357, 0.0064], ["Ta", "4a", 0.0075, 0.165, 0.6107], ["P", "4a", 0.0024, 0.3064, 0.7203], ["P", "4a", 0.0077, 0.1708, 0.2826], ["P", "4a", 0.2174, 0.0975, 0.7303], ["P", "4a", 0.2901, 0.4023, 0.2017]], "relaxed_in": "r²SCAN", "starting_structure": "a guess, made by putting other elements into another crystal's structure, and relaxing or resizing it with learned potentials"}, "ground_state": {"method": "r²SCAN", "program": "dft", "energy_above_hull_meV_per_atom": 0, "magnetic_order": "ferromagnetic", "kind_of_order_is_decided_in_this_method": false}, "notes_on_the_results": {"notes": ["Spin–orbit coupling, which is left out, takes much of r²SCAN's gap, so the real masses may be far from these, and even several times lighter.", "Holes, whose edge lies at the zone-boundary point k = (0, 0, 0.5): 27.9 mₑ at 3° from the normal to the ab plane, 97 at 3° from a and 460 along b, with a harmonic mean of 62. Their density-of-states mass, that of one band with both spins which would hold as many carriers as all their valleys do, is 18.2 mₑ. Two bands of one spin meet at the edge, to within 5 meV. The other spin's edge lies about 1.19 eV lower.", "The gap of these bands, 0.22 eV, is well under HSE06's, 1.40, so their edges may be other states than the real ones, or have other shapes.", "The remaining notes are on the crystal's structure and ground state.", "The magnetic order is undecided, since the lowest states are too close to rank with confidence.", "The gap depends on the order: in r²SCAN and on the same k-points, another state, with opposed spins and no net moment, has a gap that is 0.06 eV wider."]}, "run_times": {"this_property": ["r²SCAN single point with band energies, 6 runs (22 atoms, 80 k-points, spin-polarised): from 47 s (bands at 1 k-point) to 4.6 min (bands at 267 k-points) on 16 vCPUs, summing to 16 min.", "BoltzTraP2, band interpolation and Boltzmann transport (22 atoms, 16 bands, 487 irreducible k-points): 7 s on 4 vCPUs (AMD EPYC).", "Together these used 4.2 vCPU-hours."]}}